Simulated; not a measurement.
{"material": "P-4m2 CdZnTe₂(100) [zincblende (110)] on Pm-3m LaAlO₃(110)", "family": "junctions of semiconductors and insulators", "design": {"substrate": "LaAlO3 Pm-3m", "film": "CdZnTe2", "fit": 1}, "method": "One abrupt interface between two stoichiometric slabs in vacuum, at 0 K, with the film strained to the substrate. Indices are on the axes of each space group's standard setting. Each crystal was relaxed beforehand in r²SCAN+rVV10 in VASP. The learned potential PET-MAD ranked its faces and endings, and with D3 chose the arrangement, and but for magnetic metals and some other magnets set the film's thinning and inner displacements and each slab's far face, which DFT holds as they are. r²SCAN+rVV10 in our DFT code (PAW, 480 eV, dipole correction) relaxed up to 6 Å on each side of the interface, and the same atoms of each slab alone, for up to three pairs of endings. The values are those of the pair with the highest work of separation less the cost of its two cuts, which is the potential's less what the bare slabs gain in DFT. Band edges are those of the unstrained bulk crystals in HSE06, plus any spin–orbit shift from r²SCAN in VASP, lined up by the atoms' potentials in each slab's middle, and followed to the interface along any field there.", "check_against_measurements": {"summary": "The valence offsets were compared with published measurements on 103 pairs, whatever face was measured, and the conduction offsets on 40, many of them derived from measured gaps. They were 0.91 and 0.93 eV off (root mean square). Half of the valence offsets were within 0.38 eV, but 19 missed by over 1 eV, and the worst by 3.9 eV. Sorted afterwards, those with a face that is said to be made neutral by a partly filled plane, or with a warning of a field, did no better than predicting no change, and those with a gap of over 6 eV were about 1.2 eV off. The work and the dipole are unchecked. About a fifth of the library was added after this comparison: most of its magnets, ordered alloys and semimetals, every crystal of over 24 atoms, and those with Pr, Nd or a noble gas.", "properties": {"valence offset": {"bar": "missed, with a mean error in a change of 0.92 eV, against a bar of 0.35 and 1.76 for predicting no change", "least_change_taken_as_resolved": "0.95 eV"}, "conduction offset": {"bar": "missed, with a mean error in a change of 0.70 eV, against a bar of 0.35 and 1.42 for predicting no change", "least_change_taken_as_resolved": "0.95 eV"}}}, "warnings": ["Under this face, CdZnTe₂'s ordered cell has planes with unlike shares of Cd and Zn, where a random alloy's are alike. So its bare levels and the values belong to this ordering and ending, and needn't be the alloy's.", "CdZnTe₂ is a small ordered cell, which stands for a crystal whose mixed atoms are usually disordered. Its gap and band edges may differ from a random one's by a few tenths of an eV.", "Nothing tests how far the two crystals would react in time, or whether this interface could be grown. Other faces, endings or oxygen contents can give very different values."], "caution": "Some of these results are doubtful; see the notes after them.", "substrate": {"formula": "LaAlO3", "space_group": "Pm-3m", "lattice_lengths_A": [3.775, 3.775, 3.775], "face": "(110)", "cells_in_the_ending": 1, "outer_planes_before_relaxing": "O, LaAlO at 1.3 Å, O₂ at 2.7 Å (the cut goes through a plane of O₂, and leaves it partly filled, with O)", "on_the_relaxed_bare_face": "each element's outermost atom lies at a depth of 0.0 Å for O, 0.9 Å for La and 1.1 Å for Al", "hse06_gap_eV": 4.87, "r2scan_rvv10_gap_without_spin_orbit_coupling_eV": 4.0, "spin_orbit_coupling_included": true, "bare_ionisation_energy_eV": 7.39, "bare_electron_affinity_eV": 2.53}, "film": {"formula": "CdZnTe2", "space_group": "P-4m2", "lattice_lengths_A": [4.431, 4.431, 6.381], "face": "(100)", "cells_in_the_ending": 1, "outer_planes_before_relaxing": "ZnTe, CdTe at 2.2 Å", "on_the_relaxed_bare_face": "each element's outermost atom lies at a depth of 0.0 Å for Te, 0.7 Å for Zn and 2.2 Å for Cd", "note": "The lattice lengths are the unstrained crystal's, and the bare levels the strained film's.", "hse06_gap_eV": 1.53, "r2scan_rvv10_gap_without_spin_orbit_coupling_eV": 1.36, "spin_orbit_coupling_included": true, "bare_ionisation_energy_eV": 5.46, "bare_electron_affinity_eV": 3.94}, "fit": "2 cells of CdZnTe₂(100) on 3 of LaAlO₃(110), with [001] along [1-11], in 60.5 Å² and 145 atoms; the film is strained by +4.3% and +2.5% in the plane and −2.1% along its normal", "values": {"valence_offset_eV": 2.66, "conduction_offset_eV": -0.67, "work_of_separation_J_per_m2": 0.53, "shortest_distance_across_A": 1.91, "interface_dipole_eV": 0.74, "alignment": "straddling (type I), with the lower conduction edge in CdZnTe₂ and the higher valence edge in CdZnTe₂"}, "standard_errors": {}, "definitions": {"valence_offset_eV": "The film's valence edge less the substrate's.", "conduction_offset_eV": "The film's conduction edge less the substrate's.", "work_of_separation_J_per_m2": "The energy to part the interface into two relaxed slabs, with the film still strained.", "shortest_distance_across_A": "The shortest distance between an atom of the substrate and one of the film.", "interface_dipole_eV": "How far joining raises the film's levels against the substrate's, from where a common vacuum level puts them."}, "search": ["the learned potential PET-MAD, with D3's dispersion, relaxed 32 placings of 2 pairs of endings, and has a work of separation of 0.61 J/m² for this one", "LaAlO₃ ends, before relaxing and in one cell of its face, in O, LaAlO at 1.3 Å, O₂ at 2.7 Å (the cut goes through a plane of O₂, and leaves it partly filled, with O)", "CdZnTe₂ ends, before relaxing and in one cell of its face, in ZnTe, CdTe at 2.2 Å", "CdZnTe₂'s indices are on its ordered cell's axes, and its (100) is the (110) face of its parent zincblende"], "other_endings": ["in the same DFT with CdZnTe₂ ending in CdTe, ZnTe at 2.2 Å, which ranks 0.05 J/m² behind: valence offset +2.76 eV, conduction offset −0.58 eV, dipole +0.70 eV and work of separation 0.48 J/m², with a bare ionisation energy of 5.34 eV for CdZnTe₂ and Cd–O nearest across (its joined cell's furthest atom, of Te, moved 0.86 Å)"], "bonding": "shortest distance across 1.91 Å (Zn–O, the film's atom first); contacts within 1.17 times their covalent radii and 0.7 Å of both atoms' shortest: Zn–O 3.3 per nm² at 1.91–1.98 Å, Te–Al 1.7 per nm² at 2.95 Å, Te–La 3.3 per nm² at 3.31–3.57 Å", "structure": {"cell_A": [[3.775, 5.338, 0.0], [-7.55, 5.338, 0.0], [0.0, 0.0, 53.76]], "symbols": "O La Al O O O La Al O O O La Al O O O La Al O O O La Al O O O La Al O O O La Al O O O La Al O O O La Al O O O La Al O O O La Al O O O La Al O O O La Al O O O La Al O O O La Al O O O La Al O O O La Al O O O La Al O O O La Al O O O La Al O O O La Al O O Cd Te Zn Te Cd Te Zn Te Cd Te Zn Te Cd Te Zn Te Cd Te Zn Te Cd Te Zn Te Cd Te Zn Te Cd Te Zn Te Cd Te Zn Te Cd Te Zn Te", "substrate_atoms": 105, "positions_from_the_learned_potential_A": [[-5.66, 4.32, 7.18], [-3.77, 10.61, 8.14], [-1.89, 8.16, 8.25], [-3.77, 7.87, 8.08], [-1.89, 6.62, 9.39], [-1.89, 9.23, 9.7], [-3.78, 7.99, 10.89], [-5.66, 5.34, 10.86], [0.0, 0.02, 10.86], [-5.66, 4.06, 12.27], [-1.89, 6.72, 12.16], [-3.77, 5.34, 13.54], [-1.89, 8.01, 13.54], [-3.77, 8.01, 13.54], [-1.89, 6.67, 14.87], [-5.66, 4.0, 14.87], [-3.77, 8.01, 16.21], [-1.89, 5.34, 16.21], [-3.77, 5.34, 16.21], [-1.89, 9.34, 17.54], [-1.89, 6.67, 17.54], [-3.77, 5.34, 18.88], [-1.89, 8.01, 18.88], [-3.77, 8.01, 18.88], [-1.89, 6.73, 20.28], [-5.66, 4.07, 20.14], [-3.75, 8.01, 21.5], [-1.87, 5.35, 21.56], [-3.75, 5.39, 21.58], [-1.8, 9.19, 22.68], [-1.76, 6.57, 23.1], [-3.75, 5.34, 24.27], [-1.86, 8.18, 24.21], [-3.76, 7.96, 23.96], [-5.68, 4.52, 25.14], [1.89, 4.32, 7.18], [0.0, 5.28, 8.14], [1.89, 2.82, 8.25], [0.0, 2.53, 8.08], [-5.66, 6.62, 9.39], [1.89, 3.9, 9.7], [-0.0, 2.65, 10.89], [1.89, 5.34, 10.86], [0.0, 5.36, 10.86], [1.89, 4.06, 12.27], [-5.66, 6.72, 12.16], [0.0, 0.0, 13.54], [1.89, 2.67, 13.54], [0.0, 2.67, 13.54], [-5.66, 6.67, 14.87], [1.89, 4.0, 14.87], [0.0, 2.67, 16.21], [-5.66, 5.34, 16.21], [0.0, 0.0, 16.21], [1.89, 4.0, 17.54], [-5.66, 6.67, 17.54], [0.0, 0.0, 18.88], [-5.66, 8.01, 18.88], [0.0, 2.67, 18.88], [-5.68, 6.71, 20.26], [1.89, 4.03, 20.17], [-0.04, 2.64, 21.5], [-5.65, 5.32, 21.55], [3.75, 5.31, 21.6], [1.75, 3.95, 22.78], [-5.7, 6.55, 22.99], [-3.84, 10.57, 24.29], [1.85, 2.67, 24.03], [-0.05, 2.46, 24.25], [1.98, 3.76, 25.38], [-1.89, 4.32, 7.18], [-3.77, 5.28, 8.14], [-1.89, 2.82, 8.25], [0.0, 7.87, 8.08], [1.89, 6.62, 9.39], [-1.89, 3.9, 9.7], [-0.0, 7.99, 10.89], [-1.89, 5.34, 10.86], [-3.77, 5.36, 10.86], [-1.89, 4.06, 12.27], [-1.89, 1.38, 12.16], [0.0, 5.34, 13.54], [-1.89, 2.67, 13.54], [-3.77, 2.67, 13.54], [-1.89, 1.33, 14.87], [-1.89, 4.0, 14.87], [-0.0, 8.01, 16.21], [1.89, 5.34, 16.21], [0.0, 5.34, 16.21], [-1.89, 4.0, 17.54], [-1.89, 1.33, 17.54], [0.0, 5.34, 18.88], [-1.89, 2.67, 18.88], [-0.0, 8.01, 18.88], [-1.86, 1.36, 20.25], [-1.89, 4.04, 20.18], [0.01, 8.0, 21.56], [1.87, 5.33, 21.54], [-0.01, 5.36, 21.49], [-1.84, 3.94, 22.79], [1.81, 6.61, 23.02], [0.02, 5.3, 24.21], [-1.88, 2.8, 24.21], [-3.74, 2.68, 24.31], [-1.8, 4.27, 25.4], [-1.26, 1.85, 45.9], [-2.35, 4.32, 46.58], [-1.55, 5.45, 44.36], [1.18, 5.3, 44.34], [-1.53, 1.46, 42.15], [-2.44, 4.18, 42.16], [-1.54, 5.45, 39.99], [1.18, 5.3, 39.99], [-1.53, 1.46, 37.82], [-2.44, 4.18, 37.82], [-1.54, 5.45, 35.65], [1.18, 5.3, 35.65], [-1.53, 1.46, 33.48], [-2.44, 4.18, 33.48], [-1.56, 5.55, 31.37], [1.16, 5.22, 31.39], [-1.38, 1.58, 29.52], [-2.49, 4.13, 29.34], [-1.47, 5.07, 27.17], [1.19, 5.81, 27.27], [-5.04, 4.52, 45.9], [-6.13, 6.99, 46.58], [-5.32, 8.12, 44.36], [-2.6, 7.97, 44.34], [-5.31, 4.13, 42.15], [-6.21, 6.85, 42.16], [-5.32, 8.12, 39.99], [-2.59, 7.97, 39.99], [-5.31, 4.13, 37.82], [-6.21, 6.85, 37.82], [-5.32, 8.12, 35.65], [-2.59, 7.97, 35.65], [-5.31, 4.13, 33.48], [-6.21, 6.85, 33.48], [-5.29, 8.05, 31.28], [-2.58, 8.04, 31.26], [-5.32, 3.94, 28.87], [-6.14, 6.84, 29.03], [2.22, 3.28, 27.21], [-2.62, 7.46, 26.91]], "relaxed_positions_A": [[-5.66, 4.32, 7.18], [-3.77, 10.61, 8.14], [-1.89, 8.16, 8.25], [-3.77, 7.87, 8.08], [-1.89, 6.62, 9.39], [-1.89, 9.23, 9.7], [-3.78, 7.99, 10.89], [-5.66, 5.34, 10.86], [0.0, 0.02, 10.86], [-5.66, 4.06, 12.27], [-1.89, 6.72, 12.16], [-3.77, 5.34, 13.54], [-1.89, 8.01, 13.54], [-3.77, 8.01, 13.54], [-1.89, 6.67, 14.87], [-5.66, 4.0, 14.87], [-3.77, 8.01, 16.21], [-1.89, 5.34, 16.21], [-3.77, 5.34, 16.21], [-1.89, 9.34, 17.54], [-1.89, 6.67, 17.54], [-3.77, 5.34, 18.88], [-1.89, 8.01, 18.88], [-3.77, 8.01, 18.88], [-1.89, 6.74, 20.28], [-5.66, 4.08, 20.14], [-3.75, 8.01, 21.52], [-1.87, 5.35, 21.57], [-3.75, 5.39, 21.59], [-1.82, 9.2, 22.69], [-1.76, 6.57, 23.1], [-3.74, 5.34, 24.29], [-1.86, 8.19, 24.23], [-3.76, 7.96, 23.98], [-5.68, 4.51, 25.16], [1.89, 4.32, 7.18], [0.0, 5.28, 8.14], [1.89, 2.82, 8.25], [0.0, 2.53, 8.08], [-5.66, 6.62, 9.39], [1.89, 3.9, 9.7], [-0.0, 2.65, 10.89], [1.89, 5.34, 10.86], [0.0, 5.36, 10.86], [1.89, 4.06, 12.27], [-5.66, 6.72, 12.16], [0.0, 0.0, 13.54], [1.89, 2.67, 13.54], [0.0, 2.67, 13.54], [-5.66, 6.67, 14.87], [1.89, 4.0, 14.87], [0.0, 2.67, 16.21], [-5.66, 5.34, 16.21], [0.0, 0.0, 16.21], [1.89, 4.0, 17.54], [-5.66, 6.67, 17.54], [0.0, 0.0, 18.88], [-5.66, 8.01, 18.88], [0.0, 2.67, 18.88], [-5.68, 6.71, 20.28], [1.9, 4.04, 20.17], [-0.03, 2.63, 21.52], [-5.65, 5.32, 21.57], [3.75, 5.32, 21.61], [1.76, 3.95, 22.78], [-5.7, 6.55, 23.02], [-3.83, 10.6, 24.29], [1.86, 2.69, 24.04], [-0.05, 2.47, 24.25], [1.96, 3.8, 25.38], [-1.89, 4.32, 7.18], [-3.77, 5.28, 8.14], [-1.89, 2.82, 8.25], [0.0, 7.87, 8.08], [1.89, 6.62, 9.39], [-1.89, 3.9, 9.7], [-0.0, 7.99, 10.89], [-1.89, 5.34, 10.86], [-3.77, 5.36, 10.86], [-1.89, 4.06, 12.27], [-1.89, 1.38, 12.16], [0.0, 5.34, 13.54], [-1.89, 2.67, 13.54], [-3.77, 2.67, 13.54], [-1.89, 1.33, 14.87], [-1.89, 4.0, 14.87], [0.0, 8.01, 16.21], [1.89, 5.34, 16.21], [0.0, 5.34, 16.21], [-1.89, 4.0, 17.54], [-1.89, 1.33, 17.54], [0.0, 5.34, 18.88], [-1.89, 2.67, 18.88], [0.0, 8.01, 18.88], [-1.86, 1.37, 20.26], [-1.9, 4.04, 20.18], [0.0, 8.0, 21.58], [1.87, 5.33, 21.54], [-0.01, 5.36, 21.49], [-1.84, 3.94, 22.81], [1.81, 6.61, 23.03], [0.03, 5.3, 24.23], [-1.88, 2.81, 24.23], [-3.74, 2.69, 24.31], [-1.79, 4.26, 25.42], [-1.24, 1.85, 45.9], [-2.33, 4.31, 46.59], [-1.53, 5.44, 44.36], [1.2, 5.3, 44.34], [-1.51, 1.46, 42.16], [-2.42, 4.18, 42.16], [-1.52, 5.45, 39.99], [1.2, 5.29, 39.99], [-1.51, 1.46, 37.82], [-2.42, 4.18, 37.82], [-1.52, 5.45, 35.66], [1.2, 5.29, 35.66], [-1.51, 1.46, 33.49], [-2.42, 4.18, 33.49], [-1.55, 5.57, 31.37], [1.17, 5.2, 31.41], [-1.35, 1.57, 29.58], [-2.48, 4.11, 29.38], [-1.45, 5.04, 27.21], [1.16, 5.9, 27.28], [-5.02, 4.52, 45.9], [-6.11, 6.98, 46.59], [-5.3, 8.11, 44.36], [-2.58, 7.97, 44.34], [-5.29, 4.13, 42.16], [-6.19, 6.85, 42.16], [-5.3, 8.12, 39.99], [-2.57, 7.96, 39.99], [-5.29, 4.13, 37.82], [-6.19, 6.85, 37.82], [-5.3, 8.12, 35.66], [-2.57, 7.96, 35.66], [-5.29, 4.13, 33.49], [-6.19, 6.85, 33.49], [-5.27, 8.03, 31.28], [-2.56, 8.06, 31.25], [-5.3, 3.94, 28.83], [-6.14, 6.84, 29.01], [2.15, 3.39, 27.23], [-2.66, 7.43, 26.97]], "largest_force_eV_per_A": 0.078}, "notes_on_the_results": {"warnings": ["LaAlO₃'s bare levels, and so the dipole, are those of its partly filled plane, and may be far from a real surface's. So may the line-up, where the crystals hardly bond."]}, "run_times": ["structure search with the learned potential PET-MAD and D3 (145 atoms): 367 s on 16 vCPUs (AMD EPYC).", "r²SCAN+rVV10 potentials and edges of a bulk crystal in our DFT code, 2 runs (4 to 5 atoms): 4 to 5 s each on 16 vCPUs (AMD EPYC).", "HSE06 band edges of a bulk crystal in our DFT code, 2 runs (4 to 5 atoms): 5 to 8 s each on 16 vCPUs (AMD EPYC).", "r²SCAN+rVV10 relaxation of a slab in our DFT code, 5 runs (40 to 145 atoms): 38 to 655 s each on 16 vCPUs (Intel Xeon).", "r²SCAN+rVV10 single point of a slab in our DFT code, 5 runs (40 to 145 atoms): 37 to 207 s each on 16 vCPUs (AMD EPYC, Intel Xeon)."]}